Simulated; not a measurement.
{"material": "amorphous Ga₉Si₆Te₅₇.₈Se₂₇.₂", "family": "chalcogenide glasses", "design": {"Ge": 0, "As": 0, "Sb": 0, "Si": 6, "Ga": 9, "chalcogens": {"Te": 68, "Se": 32}}, "nominal_atomic_percent": {"Ga": 9, "Si": 6, "Te": 57.8, "Se": 27.2}, "method": "One small cell of this glass, which a learned potential quenched from the melt. r²SCAN-D3 in the DFT code relaxed the atoms without spin, in a cell whose volume the potential had set, and HSE06 was run on the result. A gap lies between a cell's highest filled and lowest empty levels at Γ. The gap without tail states leaves about four orbitals per hundred atoms out of each band. The formation energy is from the elements' crystals, with no correction. The quench is many orders of magnitude faster than any real melt's, and the glass has no hydrogen or pores, so a deposited film may be denser or lighter. This composition may crystallise or unmix when it is really melted. In tests r²SCAN-D3 lowered the potential's resting cells by 20 to 75 meV/atom, so the potential's structures are approximate.", "check_against_measurements": "None of these values has been checked against measurements.", "atoms_in_the_cell": {"Ga": 8, "Se": 22, "Si": 5, "Te": 47}, "shows_crystalline_order": false, "formation_energy_ev_per_atom": -0.101, "r2scan_gap_ev": 0.539, "r2scan_gap_without_tail_states_ev": 1.054, "hse06_gap_ev": 0.829, "hse06_gap_without_tail_states_ev": 1.433, "relaxation": {"converged": true, "steps": 26, "energy_change_ev": -3.099, "largest_force_left_ev_per_angstrom": 0.046}, "structure_from_the_learned_potential": {"cubic_cell_side_angstrom": 14.034, "positions_angstrom": {"Ga": [[12.477, 3.545, 5.13], [13.463, 6.176, 8.045], [9.118, 3.764, 9.995], [0.772, 6.45, 4.56], [11.5, 0.269, 2.936], [0.466, 9.447, 6.96], [13.393, 11.146, 1.643], [9.165, 2.35, 4.427]], "Se": [[7.025, 3.05, 9.041], [8.868, 4.115, 12.396], [7.583, 7.894, 7.29], [12.63, 13.188, 4.711], [2.371, 4.885, 5.364], [9.858, 13.076, 11.225], [11.041, 2.262, 9.76], [4.95, 9.515, 9.049], [6.22, 11.711, 12.331], [12.098, 13.341, 8.155], [10.718, 2.445, 6.227], [4.575, 5.798, 7.931], [0.467, 10.057, 13.853], [9.159, 0.197, 3.386], [6.549, 6.455, 10.748], [1.241, 7.688, 8.352], [6.906, 2.638, 5.264], [12.079, 9.747, 7.042], [0.28, 2.185, 12.673], [13.744, 10.823, 10.263], [9.664, 5.722, 8.654], [2.674, 13.035, 12.899]], "Si": [[4.718, 13.392, 11.967], [5.586, 4.685, 9.653], [10.305, 0.188, 9.292], [5.899, 7.44, 8.784], [11.992, 11.147, 8.821]], "Te": [[3.003, 5.947, 12.936], [0.886, 2.893, 6.132], [4.735, 9.752, 13.136], [6.32, 4.983, 4.501], [5.631, 1.582, 12.769], [1.278, 1.711, 2.634], [1.157, 0.275, 11.244], [1.452, 11.758, 7.744], [3.675, 11.764, 2.152], [12.471, 9.82, 12.305], [1.494, 8.948, 4.592], [4.476, 4.021, 2.327], [7.101, 7.242, 0.952], [12.228, 9.329, 3.123], [3.965, 0.388, 5.496], [7.536, 0.837, 0.681], [6.134, 4.714, 0.25], [12.604, 4.962, 13.086], [3.681, 11.751, 6.089], [4.596, 0.253, 2.738], [6.039, 8.554, 5.337], [8.303, 0.127, 7.724], [0.463, 6.036, 1.99], [0.508, 6.422, 11.733], [8.246, 11.441, 7.65], [6.844, 11.164, 4.824], [9.831, 10.691, 10.161], [3.65, 1.661, 8.552], [8.949, 7.651, 12.967], [3.665, 3.492, 10.831], [9.629, 10.181, 2.827], [12.353, 6.186, 5.584], [0.267, 3.771, 8.689], [9.75, 1.941, 13.397], [3.226, 9.044, 10.87], [0.733, 12.479, 3.474], [11.623, 6.7, 9.883], [8.977, 6.084, 4.293], [2.226, 2.864, 0.298], [6.24, 10.647, 2.016], [12.62, 2.743, 2.546], [9.579, 11.431, 0.381], [9.653, 4.13, 2.501], [2.661, 7.515, 1.258], [11.285, 7.115, 0.305], [11.891, 13.103, 0.567], [4.745, 13.337, 9.442]]}}, "structure_relaxed_by_dft": {"cubic_cell_side_angstrom": 14.034, "positions_angstrom": {"Ga": [[12.367, 3.48, 5.128], [13.583, 6.256, 7.816], [9.207, 3.852, 10.377], [0.71, 6.511, 4.341], [11.387, 0.103, 2.996], [0.494, 9.677, 6.883], [13.345, 11.284, 1.703], [9.119, 2.276, 4.424]], "Se": [[7.466, 3.443, 8.724], [8.661, 3.958, 12.747], [7.682, 7.827, 7.689], [12.684, 13.309, 4.838], [2.178, 4.609, 4.828], [9.642, 13.157, 11.357], [11.07, 2.353, 10.093], [4.703, 9.376, 8.882], [6.029, 11.739, 12.433], [12.067, 13.508, 8.345], [10.536, 2.632, 6.305], [4.515, 5.655, 7.878], [0.625, 10.185, 0.009], [9.124, 0.031, 3.632], [6.216, 6.373, 10.844], [1.335, 7.789, 8.094], [6.733, 2.611, 4.917], [12.077, 9.948, 7.161], [0.135, 2.105, 12.889], [13.797, 11.108, 10.438], [9.781, 5.842, 9.139], [2.45, 13.005, 12.966]], "Si": [[4.534, 13.439, 12.09], [5.665, 4.552, 9.543], [10.285, 0.346, 9.484], [5.723, 7.353, 8.822], [12.064, 11.294, 8.979]], "Te": [[2.733, 5.291, 12.585], [0.764, 2.875, 6.103], [4.824, 9.478, 12.774], [6.551, 5.147, 4.833], [5.841, 1.455, 12.793], [1.171, 1.389, 2.655], [1.199, 0.441, 11.294], [1.424, 12.043, 7.516], [3.826, 11.495, 2.049], [12.973, 9.448, 12.311], [1.393, 9.024, 4.429], [4.624, 5.815, 2.616], [6.971, 7.321, 0.907], [12.269, 9.463, 3.271], [4.592, 0.195, 5.302], [7.482, 0.589, 0.87], [6.151, 4.618, 0.598], [12.009, 4.972, 12.947], [3.799, 11.729, 6.094], [4.471, 0.062, 2.325], [6.628, 8.478, 5.445], [8.167, 0.234, 8.042], [0.197, 5.999, 1.764], [13.962, 5.934, 11.295], [8.717, 11.665, 7.405], [6.761, 11.291, 5.08], [9.774, 10.87, 10.126], [3.707, 1.425, 8.341], [9.104, 7.935, 13.244], [3.92, 3.051, 10.629], [9.63, 10.369, 2.783], [12.388, 6.144, 5.434], [0.395, 3.931, 8.668], [9.634, 1.627, 13.408], [3.0, 9.162, 10.775], [0.733, 12.736, 3.563], [11.862, 7.201, 9.632], [9.01, 6.064, 3.941], [2.127, 2.99, 0.141], [6.415, 10.475, 2.344], [12.548, 2.606, 2.593], [9.866, 10.713, 0.106], [9.641, 3.897, 2.382], [2.471, 7.146, 0.697], [11.683, 7.185, 0.66], [11.817, 13.103, 0.618], [4.752, 13.201, 9.599]]}}, "run_times": ["a learned potential's quench at 0.5 K/ps in LAMMPS, 4 melts to a run, 4 runs (400 to 401 atoms): 4,727 to 5,988 s each on 4 vCPUs (AMD EPYC, Intel Xeon).", "a learned potential's quench of 6 small cells in LAMMPS (82 atoms): 277 s on 4 vCPUs (AMD EPYC).", "r²SCAN-D3 relaxation, 6 runs (79 to 82 atoms): 312 to 990 s each on 16 vCPUs (AMD EPYC, Intel Xeon).", "r²SCAN-D3 single point, 6 runs (79 to 82 atoms): 10 to 57 s each on 16 vCPUs (AMD EPYC, Intel Xeon).", "HSE06 single point, 6 runs (79 to 82 atoms): 27 to 80 s each on 16 vCPUs (AMD EPYC, Intel Xeon)."]}